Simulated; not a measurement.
{"material": "Pmn2₁ AgCu₂PS₄(010) on P-4m2 CdZnTe₂(100) [zincblende (110)]", "family": "junctions of semiconductors and insulators", "design": {"substrate": "CdZnTe2", "film": "AgCu2PS4", "fit": 1}, "method": "One abrupt interface between two stoichiometric slabs in vacuum, at 0 K, with the film strained to the substrate. Indices are on the axes of each space group's standard setting. Each crystal was relaxed beforehand in r²SCAN+rVV10 in VASP. The learned potential PET-MAD ranked its faces and endings, and with D3 chose the arrangement, and but for magnetic metals and some other magnets set the film's thinning and inner displacements and each slab's far face, which DFT holds as they are. r²SCAN+rVV10 in our DFT code (PAW, 480 eV, dipole correction) relaxed up to 6 Å on each side of the interface, and the same atoms of each slab alone, for up to three pairs of endings. The values are those of the pair with the highest work of separation less the cost of its two cuts, which is the potential's less what the bare slabs gain in DFT. Band edges are those of the unstrained bulk crystals in HSE06, plus any spin–orbit shift from r²SCAN in VASP, lined up by the atoms' potentials in each slab's middle, and followed to the interface along any field there.", "check_against_measurements": {"summary": "The valence offsets were compared with published measurements on 103 pairs, whatever face was measured, and the conduction offsets on 40, many of them derived from measured gaps. They were 0.91 and 0.93 eV off (root mean square). Half of the valence offsets were within 0.38 eV, but 19 missed by over 1 eV, and the worst by 3.9 eV. Sorted afterwards, those with a face that is said to be made neutral by a partly filled plane, or with a warning of a field, did no better than predicting no change, and those with a gap of over 6 eV were about 1.2 eV off. The work and the dipole are unchecked. About a fifth of the library was added after this comparison: most of its magnets, ordered alloys and semimetals, every crystal of over 24 atoms, and those with Pr, Nd or a noble gas.", "properties": {"valence offset": {"bar": "missed, with a mean error in a change of 0.92 eV, against a bar of 0.35 and 1.76 for predicting no change", "least_change_taken_as_resolved": "0.95 eV"}, "conduction offset": {"bar": "missed, with a mean error in a change of 0.70 eV, against a bar of 0.35 and 1.42 for predicting no change", "least_change_taken_as_resolved": "0.95 eV"}}}, "warnings": ["Under this face, CdZnTe₂'s ordered cell has planes with unlike shares of Cd and Zn, where a random alloy's are alike. So its bare levels and the values belong to this ordering and ending, and needn't be the alloy's.", "CdZnTe₂ is a small ordered cell, which stands for a crystal whose mixed atoms are usually disordered. Its gap and band edges may differ from a random one's by a few tenths of an eV.", "Nothing tests how far the two crystals would react in time, or whether this interface could be grown. Other faces, endings or oxygen contents can give very different values."], "substrate": {"formula": "CdZnTe2", "space_group": "P-4m2", "lattice_lengths_A": [4.431, 4.431, 6.381], "face": "(100)", "cells_in_the_ending": 1, "outer_planes_before_relaxing": "CdTe, ZnTe at 2.2 Å", "on_the_relaxed_bare_face": "each element's outermost atom lies at a depth of 0.0 Å for Te, 0.7 Å for Cd and 2.3 Å for Zn", "hse06_gap_eV": 1.53, "r2scan_rvv10_gap_without_spin_orbit_coupling_eV": 1.36, "spin_orbit_coupling_included": true, "bare_ionisation_energy_eV": 5.32, "bare_electron_affinity_eV": 3.79}, "film": {"formula": "AgCu2PS4", "space_group": "Pmn2_1", "lattice_lengths_A": [7.581, 6.244, 6.148], "face": "(010)", "cells_in_the_ending": 1, "outer_planes_before_relaxing": "Cu₂S₂, PS at 0.8 Å, AgS at 1.2 Å, AgS at 3.0 Å", "on_the_relaxed_bare_face": "each element's outermost atom lies at a depth of 0.0 Å for S, 0.7 Å for Cu, 0.9 Å for P and 1.3 Å for Ag", "note": "The lattice lengths are the unstrained crystal's, and the bare levels the strained film's.", "hse06_gap_eV": 2.49, "r2scan_rvv10_gap_without_spin_orbit_coupling_eV": 1.58, "spin_orbit_coupling_included": true, "bare_ionisation_energy_eV": 5.98, "bare_electron_affinity_eV": 3.48}, "fit": "3 cells of AgCu₂PS₄(010) on 5 of CdZnTe₂(100), with [001] along [001], in 141.3 Å² and 244 atoms; the film is strained by +3.8% and −2.6% in the plane and −0.1% along its normal", "values": {"valence_offset_eV": -0.49, "conduction_offset_eV": 0.47, "work_of_separation_J_per_m2": 0.43, "shortest_distance_across_A": 2.62, "interface_dipole_eV": 0.17, "alignment": "straddling (type I), with the lower conduction edge in CdZnTe₂ and the higher valence edge in CdZnTe₂"}, "standard_errors": {}, "definitions": {"valence_offset_eV": "The film's valence edge less the substrate's.", "conduction_offset_eV": "The film's conduction edge less the substrate's.", "work_of_separation_J_per_m2": "The energy to part the interface into two relaxed slabs, with the film still strained.", "shortest_distance_across_A": "The shortest distance between an atom of the substrate and one of the film.", "interface_dipole_eV": "How far joining raises the film's levels against the substrate's, from where a common vacuum level puts them."}, "search": ["the learned potential PET-MAD, with D3's dispersion, relaxed 32 placings of 2 pairs of endings, and has a work of separation of 0.45 J/m² for this one", "CdZnTe₂ ends, before relaxing and in one cell of its face, in CdTe, ZnTe at 2.2 Å", "AgCu₂PS₄ ends, before relaxing and in one cell of its face, in Cu₂S₂, PS at 0.8 Å, AgS at 1.2 Å, AgS at 3.0 Å", "CdZnTe₂'s indices are on its ordered cell's axes, and its (100) is the (110) face of its parent zincblende"], "other_endings": ["in the same DFT with CdZnTe₂ ending in ZnTe, CdTe at 2.2 Å, which ranks 0.10 J/m² behind: valence offset −0.42 eV, conduction offset +0.54 eV, dipole +0.14 eV and work of separation 0.34 J/m², with a bare ionisation energy of 5.42 eV for CdZnTe₂ and S–Zn nearest across (its joined cell's furthest atom, of Zn, moved 0.71 Å)"], "bonding": "shortest distance across 2.62 Å (Cu–Te, the film's atom first); contacts within 1.17 times their covalent radii and 0.7 Å of both atoms' shortest: Cu–Te 3.5 per nm² at 2.62–2.85 Å, S–Cd 2.8 per nm² at 2.75–2.83 Å", "structure": {"cell_A": [[0.0, 6.381, 0.0], [-22.153, 0.0, 0.0], [0.0, 0.0, 53.76]], "symbols": "Zn Te Cd Te Zn Te Cd Te Zn Te Cd Te Zn Te Cd Te Zn Te Cd Te Zn Te Cd Te Zn Te Cd Te Zn Te Cd Te Zn Te Cd Te Zn Te Cd Te Zn Te Cd Te Zn Te Cd Te Zn Te Cd Te Zn Te Cd Te Zn Te Cd Te Zn Te Cd Te Zn Te Cd Te Zn Te Cd Te Zn Te Cd Te Zn Te Cd Te Zn Te Cd Te Zn Te Cd Te Zn Te Cd Te Zn Te Cd Te Zn Te Cd Te S S Cu Cu S P Ag S S Ag P S Cu Cu S S S S Cu Cu S P Ag S S Ag P S Cu Cu S S S S Cu Cu S P Ag S S Ag P S Cu Cu S S S S Cu Cu S P Ag S S Ag P S Cu Cu S S S S Cu Cu S P Ag S S Ag P S Cu Cu S S S S Cu Cu S P Ag S S Ag P S Cu Cu S S S S Cu Cu S P Ag S S Ag P S Cu Cu S S S S Cu Cu S P Ag S S Ag P S Cu Cu S S S S Cu Cu S P Ag S S Ag P S Cu Cu S S", "substrate_atoms": 100, "positions_from_the_learned_potential_A": [[-15.51, 2.78, 8.12], [-17.72, 1.64, 7.33], [-17.72, 0.09, 9.67], [-15.51, 4.72, 9.84], [-15.51, 3.19, 12.0], [-17.72, 1.73, 12.0], [-17.72, 0.0, 14.21], [-15.51, 4.65, 14.21], [-15.51, 3.19, 16.43], [-17.72, 1.73, 16.43], [-17.72, 0.0, 18.64], [-15.51, 4.65, 18.64], [-15.51, 3.19, 20.86], [-17.72, 1.73, 20.86], [-17.72, 6.37, 23.07], [-15.51, 4.65, 23.06], [-15.54, 3.24, 25.3], [-17.7, 1.69, 25.31], [-17.88, 6.27, 27.44], [-15.57, 4.64, 27.52], [-11.08, 2.78, 8.12], [-13.29, 1.64, 7.33], [-13.29, 0.09, 9.67], [-11.08, 4.72, 9.84], [-11.08, 3.19, 12.0], [-13.29, 1.73, 12.0], [-13.29, 0.0, 14.21], [-11.08, 4.65, 14.21], [-11.08, 3.19, 16.43], [-13.29, 1.73, 16.43], [-13.29, 0.0, 18.64], [-11.08, 4.65, 18.64], [-11.08, 3.19, 20.86], [-13.29, 1.73, 20.86], [-13.32, 0.03, 23.11], [-11.09, 4.69, 23.04], [-11.13, 3.29, 25.28], [-13.31, 1.8, 25.29], [-13.4, 0.03, 27.43], [-11.14, 4.7, 27.46], [-6.65, 2.78, 8.12], [-8.86, 1.64, 7.33], [-8.86, 0.09, 9.67], [-6.65, 4.72, 9.84], [-6.65, 3.19, 12.0], [-8.86, 1.73, 12.0], [-8.86, 0.0, 14.21], [-6.65, 4.65, 14.21], [-6.65, 3.19, 16.43], [-8.86, 1.73, 16.43], [-8.86, 0.0, 18.64], [-6.65, 4.65, 18.64], [-6.65, 3.19, 20.86], [-8.86, 1.73, 20.86], [-8.87, 0.02, 23.08], [-6.64, 4.69, 23.03], [-6.63, 3.24, 25.23], [-8.89, 1.85, 25.24], [-8.86, 6.16, 27.03], [-6.66, 4.61, 27.43], [-2.22, 2.78, 8.12], [-4.43, 1.64, 7.33], [-4.43, 0.09, 9.67], [-2.22, 4.72, 9.84], [-2.22, 3.19, 12.0], [-4.43, 1.73, 12.0], [-4.43, 0.0, 14.21], [-2.22, 4.65, 14.21], [-2.22, 3.19, 16.43], [-4.43, 1.73, 16.43], [-4.43, 0.0, 18.64], [-2.22, 4.65, 18.64], [-2.22, 3.19, 20.86], [-4.43, 1.73, 20.86], [-4.4, 0.01, 23.08], [-2.21, 4.63, 23.08], [-2.21, 3.19, 25.32], [-4.44, 1.75, 25.28], [-4.42, 6.34, 27.41], [-2.23, 4.58, 27.56], [-19.94, 2.78, 8.12], [-0.0, 1.64, 7.33], [-22.15, 0.09, 9.67], [-19.94, 4.72, 9.84], [-19.94, 3.19, 12.0], [0.0, 1.73, 12.0], [0.0, 0.0, 14.21], [-19.94, 4.65, 14.21], [-19.94, 3.19, 16.43], [0.0, 1.73, 16.43], [0.0, 0.0, 18.64], [-19.94, 4.65, 18.64], [-19.94, 3.19, 20.86], [0.0, 1.73, 20.86], [-0.02, 0.01, 23.09], [-19.95, 4.66, 23.03], [-19.92, 3.13, 25.16], [-0.01, 1.67, 25.35], [-22.05, 6.19, 27.47], [-19.91, 4.38, 27.42], [-10.81, 4.69, 46.43], [-7.47, 4.68, 46.43], [-10.86, 0.41, 45.7], [-7.44, 0.41, 45.7], [-9.15, 1.8, 45.99], [-9.15, 3.88, 45.56], [-12.83, 3.78, 45.11], [-12.84, 1.25, 45.07], [-9.14, 4.37, 43.5], [-9.15, 0.57, 43.52], [-12.84, 0.67, 43.07], [-12.84, 4.99, 42.85], [-10.98, 3.78, 42.32], [-7.32, 3.77, 42.3], [-11.16, 1.49, 42.17], [-7.14, 1.48, 42.16], [-10.79, 4.67, 40.18], [-7.48, 4.66, 40.17], [-10.99, 0.57, 40.06], [-7.3, 0.58, 40.05], [-9.16, 1.77, 39.42], [-9.14, 3.84, 39.23], [-12.82, 3.73, 38.94], [-12.84, 1.21, 38.88], [-9.15, 4.4, 37.23], [-9.13, 0.54, 37.18], [-12.84, 0.65, 36.88], [-12.86, 4.96, 36.69], [-11.0, 3.77, 36.06], [-7.3, 3.76, 36.05], [-11.17, 1.47, 35.94], [-7.1, 1.47, 35.93], [-10.79, 4.66, 33.91], [-7.51, 4.68, 33.94], [-10.97, 0.57, 33.82], [-7.28, 0.58, 33.8], [-9.14, 1.78, 33.2], [-9.13, 3.84, 32.96], [-12.83, 3.68, 32.74], [-12.85, 1.19, 32.69], [-9.09, 4.35, 30.93], [-9.13, 0.49, 30.98], [-12.78, 0.65, 30.68], [-12.88, 4.95, 30.53], [-11.05, 3.7, 29.93], [-7.09, 3.69, 29.95], [-11.15, 1.44, 29.73], [-7.11, 1.42, 29.7], [-3.43, 4.69, 46.43], [-0.09, 4.68, 46.43], [-3.47, 0.41, 45.7], [-0.05, 0.41, 45.7], [-1.76, 1.8, 45.99], [-1.76, 3.88, 45.56], [-5.45, 3.78, 45.11], [-5.46, 1.25, 45.07], [-1.76, 4.37, 43.5], [-1.76, 0.57, 43.52], [-5.46, 0.67, 43.07], [-5.46, 4.99, 42.85], [-3.59, 3.78, 42.32], [-22.09, 3.77, 42.3], [-3.78, 1.49, 42.17], [-21.91, 1.48, 42.16], [-3.4, 4.67, 40.18], [-0.09, 4.66, 40.17], [-3.61, 0.57, 40.06], [-22.07, 0.58, 40.05], [-1.78, 1.77, 39.42], [-1.76, 3.84, 39.23], [-5.44, 3.73, 38.94], [-5.46, 1.21, 38.88], [-1.77, 4.4, 37.23], [-1.75, 0.54, 37.18], [-5.45, 0.65, 36.88], [-5.47, 4.96, 36.69], [-3.61, 3.77, 36.06], [-22.07, 3.76, 36.05], [-3.79, 1.47, 35.94], [-21.87, 1.47, 35.93], [-3.45, 4.66, 33.95], [-0.16, 4.71, 34.0], [-3.58, 0.56, 33.83], [-22.06, 0.6, 33.82], [-1.76, 1.78, 33.18], [-1.78, 3.85, 33.04], [-5.52, 3.69, 32.74], [-5.42, 1.21, 32.66], [-1.72, 4.39, 31.03], [-1.83, 0.54, 30.95], [-5.46, 0.66, 30.65], [-5.28, 4.96, 30.56], [-3.49, 3.71, 29.75], [-21.91, 3.57, 30.29], [-3.82, 1.46, 29.62], [-21.86, 1.4, 29.71], [-18.2, 4.69, 46.43], [-14.86, 4.68, 46.43], [-18.24, 0.41, 45.7], [-14.82, 0.41, 45.7], [-16.53, 1.8, 45.99], [-16.53, 3.88, 45.56], [-20.22, 3.78, 45.11], [-20.23, 1.25, 45.07], [-16.53, 4.37, 43.5], [-16.53, 0.57, 43.52], [-20.23, 0.67, 43.07], [-20.23, 4.99, 42.85], [-18.36, 3.78, 42.32], [-14.7, 3.77, 42.3], [-18.55, 1.49, 42.17], [-14.52, 1.48, 42.16], [-18.17, 4.67, 40.18], [-14.86, 4.66, 40.17], [-18.38, 0.57, 40.06], [-14.69, 0.58, 40.05], [-16.55, 1.77, 39.42], [-16.53, 3.84, 39.23], [-20.21, 3.73, 38.94], [-20.23, 1.21, 38.88], [-16.54, 4.4, 37.23], [-16.52, 0.54, 37.18], [-20.22, 0.65, 36.88], [-20.24, 4.96, 36.69], [-18.38, 3.77, 36.06], [-14.69, 3.76, 36.05], [-18.56, 1.47, 35.94], [-14.49, 1.47, 35.93], [-18.18, 4.65, 33.95], [-14.91, 4.64, 33.91], [-18.36, 0.55, 33.85], [-14.72, 0.55, 33.82], [-16.55, 1.74, 33.14], [-16.56, 3.81, 32.96], [-20.3, 3.66, 32.93], [-20.19, 1.21, 32.66], [-16.6, 4.33, 30.93], [-16.38, 0.47, 30.91], [-20.18, 0.61, 30.68], [-20.18, 4.93, 30.72], [-18.55, 3.63, 29.79], [-14.7, 3.7, 29.83], [-18.51, 1.36, 29.69], [-14.4, 1.45, 29.63]], "relaxed_positions_A": [[-15.51, 2.78, 8.12], [-17.72, 1.64, 7.33], [-17.72, 0.09, 9.67], [-15.51, 4.72, 9.84], [-15.51, 3.19, 12.0], [-17.72, 1.73, 12.0], [-17.72, 0.0, 14.21], [-15.51, 4.65, 14.21], [-15.51, 3.19, 16.43], [-17.72, 1.73, 16.43], [-17.72, 0.0, 18.64], [-15.51, 4.65, 18.64], [-15.51, 3.19, 20.86], [-17.72, 1.73, 20.86], [-17.72, 6.37, 23.07], [-15.51, 4.66, 23.06], [-15.54, 3.24, 25.3], [-17.71, 1.7, 25.31], [-17.88, 6.27, 27.43], [-15.56, 4.66, 27.52], [-11.08, 2.78, 8.12], [-13.29, 1.64, 7.33], [-13.29, 0.09, 9.67], [-11.08, 4.72, 9.84], [-11.08, 3.19, 12.0], [-13.29, 1.73, 12.0], [-13.29, 0.0, 14.21], [-11.08, 4.65, 14.21], [-11.08, 3.19, 16.43], [-13.29, 1.73, 16.43], [-13.29, 0.0, 18.64], [-11.08, 4.65, 18.64], [-11.08, 3.19, 20.86], [-13.29, 1.73, 20.86], [-13.32, 0.04, 23.1], [-11.1, 4.7, 23.04], [-11.12, 3.29, 25.27], [-13.31, 1.8, 25.3], [-13.38, 0.02, 27.43], [-11.13, 4.69, 27.47], [-6.65, 2.78, 8.12], [-8.86, 1.64, 7.33], [-8.86, 0.09, 9.67], [-6.65, 4.72, 9.84], [-6.65, 3.19, 12.0], [-8.86, 1.73, 12.0], [-8.86, 0.0, 14.21], [-6.65, 4.65, 14.21], [-6.65, 3.19, 16.43], [-8.86, 1.73, 16.43], [-8.86, 0.0, 18.64], [-6.65, 4.65, 18.64], [-6.65, 3.19, 20.86], [-8.86, 1.73, 20.86], [-8.87, 0.03, 23.08], [-6.64, 4.7, 23.03], [-6.63, 3.24, 25.22], [-8.89, 1.85, 25.24], [-8.87, 6.18, 27.05], [-6.68, 4.61, 27.44], [-2.22, 2.78, 8.12], [-4.43, 1.64, 7.33], [-4.43, 0.09, 9.67], [-2.22, 4.72, 9.84], [-2.22, 3.19, 12.0], [-4.43, 1.73, 12.0], [-4.43, 0.0, 14.21], [-2.22, 4.65, 14.21], [-2.22, 3.19, 16.43], [-4.43, 1.73, 16.43], [-4.43, 0.0, 18.64], [-2.22, 4.65, 18.64], [-2.22, 3.19, 20.86], [-4.43, 1.73, 20.86], [-4.4, 0.01, 23.08], [-2.21, 4.63, 23.09], [-2.21, 3.19, 25.32], [-4.44, 1.75, 25.29], [-4.44, 6.32, 27.41], [-2.23, 4.58, 27.57], [-19.94, 2.78, 8.12], [-0.0, 1.64, 7.33], [-22.15, 0.09, 9.67], [-19.94, 4.72, 9.84], [-19.94, 3.19, 12.0], [0.0, 1.73, 12.0], [0.0, 0.0, 14.21], [-19.94, 4.65, 14.21], [-19.94, 3.19, 16.43], [0.0, 1.73, 16.43], [0.0, 0.0, 18.64], [-19.94, 4.65, 18.64], [-19.94, 3.19, 20.86], [0.0, 1.73, 20.86], [-0.03, 0.01, 23.08], [-19.95, 4.67, 23.02], [-19.93, 3.14, 25.15], [-0.01, 1.67, 25.35], [-22.04, 6.18, 27.46], [-19.9, 4.38, 27.43], [-10.81, 4.68, 46.45], [-7.47, 4.68, 46.45], [-10.85, 0.4, 45.72], [-7.43, 0.4, 45.71], [-9.14, 1.79, 46.01], [-9.14, 3.87, 45.58], [-12.83, 3.78, 45.13], [-12.83, 1.24, 45.09], [-9.14, 4.36, 43.52], [-9.14, 0.56, 43.54], [-12.83, 0.66, 43.09], [-12.83, 4.98, 42.87], [-10.97, 3.77, 42.34], [-7.31, 3.76, 42.32], [-11.15, 1.48, 42.19], [-7.13, 1.47, 42.18], [-10.78, 4.66, 40.2], [-7.47, 4.65, 40.19], [-10.99, 0.57, 40.08], [-7.3, 0.57, 40.06], [-9.16, 1.76, 39.44], [-9.13, 3.83, 39.25], [-12.81, 3.72, 38.95], [-12.84, 1.2, 38.89], [-9.15, 4.39, 37.25], [-9.12, 0.53, 37.2], [-12.83, 0.64, 36.9], [-12.85, 4.95, 36.71], [-10.99, 3.76, 36.08], [-7.29, 3.75, 36.07], [-11.16, 1.46, 35.96], [-7.09, 1.47, 35.95], [-10.79, 4.65, 33.93], [-7.49, 4.67, 33.95], [-10.97, 0.56, 33.84], [-7.29, 0.57, 33.82], [-9.14, 1.77, 33.18], [-9.13, 3.84, 32.96], [-12.82, 3.68, 32.75], [-12.85, 1.2, 32.7], [-9.09, 4.37, 30.93], [-9.12, 0.49, 30.94], [-12.78, 0.65, 30.7], [-12.9, 4.95, 30.56], [-11.06, 3.72, 29.92], [-7.1, 3.72, 29.93], [-11.15, 1.45, 29.75], [-7.1, 1.44, 29.72], [-3.42, 4.68, 46.45], [-0.08, 4.68, 46.45], [-3.47, 0.4, 45.72], [-0.05, 0.4, 45.71], [-1.76, 1.79, 46.01], [-1.75, 3.87, 45.58], [-5.44, 3.78, 45.13], [-5.45, 1.24, 45.09], [-1.75, 4.36, 43.52], [-1.76, 0.56, 43.54], [-5.45, 0.66, 43.09], [-5.45, 4.98, 42.87], [-3.58, 3.77, 42.34], [-22.08, 3.76, 42.32], [-3.77, 1.48, 42.19], [-21.9, 1.47, 42.18], [-3.4, 4.66, 40.2], [-0.09, 4.65, 40.19], [-3.6, 0.57, 40.08], [-22.06, 0.57, 40.06], [-1.77, 1.76, 39.44], [-1.75, 3.83, 39.25], [-5.43, 3.72, 38.95], [-5.45, 1.2, 38.89], [-1.76, 4.39, 37.25], [-1.74, 0.53, 37.2], [-5.45, 0.64, 36.9], [-5.47, 4.95, 36.71], [-3.61, 3.76, 36.08], [-22.06, 3.75, 36.07], [-3.78, 1.46, 35.96], [-21.86, 1.47, 35.95], [-3.44, 4.65, 33.97], [-0.13, 4.68, 34.0], [-3.58, 0.55, 33.85], [-22.07, 0.57, 33.84], [-1.76, 1.77, 33.18], [-1.77, 3.85, 33.04], [-5.49, 3.68, 32.76], [-5.42, 1.21, 32.67], [-1.75, 4.4, 31.04], [-1.83, 0.53, 30.94], [-5.46, 0.66, 30.66], [-5.27, 4.96, 30.59], [-3.52, 3.7, 29.71], [-21.95, 3.58, 30.28], [-3.82, 1.45, 29.62], [-21.86, 1.4, 29.72], [-18.19, 4.68, 46.45], [-14.85, 4.68, 46.45], [-18.23, 0.4, 45.72], [-14.81, 0.4, 45.71], [-16.52, 1.79, 46.01], [-16.52, 3.87, 45.58], [-20.21, 3.78, 45.13], [-20.22, 1.24, 45.09], [-16.52, 4.36, 43.52], [-16.52, 0.56, 43.54], [-20.22, 0.66, 43.09], [-20.22, 4.98, 42.87], [-18.35, 3.77, 42.34], [-14.69, 3.76, 42.32], [-18.54, 1.48, 42.19], [-14.51, 1.47, 42.18], [-18.17, 4.66, 40.2], [-14.85, 4.65, 40.19], [-18.37, 0.57, 40.08], [-14.68, 0.57, 40.06], [-16.54, 1.76, 39.44], [-16.52, 3.83, 39.25], [-20.2, 3.72, 38.95], [-20.22, 1.2, 38.89], [-16.53, 4.39, 37.25], [-16.51, 0.53, 37.2], [-20.21, 0.64, 36.9], [-20.23, 4.95, 36.71], [-18.37, 3.76, 36.08], [-14.68, 3.75, 36.07], [-18.55, 1.46, 35.96], [-14.48, 1.47, 35.95], [-18.18, 4.65, 33.98], [-14.89, 4.63, 33.92], [-18.36, 0.55, 33.86], [-14.72, 0.53, 33.84], [-16.54, 1.75, 33.14], [-16.56, 3.82, 32.97], [-20.25, 3.66, 32.92], [-20.21, 1.22, 32.68], [-16.58, 4.34, 30.95], [-16.38, 0.47, 30.91], [-20.19, 0.61, 30.7], [-20.2, 4.94, 30.72], [-18.54, 3.65, 29.82], [-14.69, 3.69, 29.79], [-18.51, 1.37, 29.72], [-14.4, 1.45, 29.64]], "largest_force_eV_per_A": 0.033}, "run_times": ["structure search with the learned potential PET-MAD and D3 (244 atoms): 338 s on 16 vCPUs (AMD EPYC).", "r²SCAN+rVV10 potentials and edges of a bulk crystal in our DFT code, 2 runs (4 to 16 atoms): 5 to 9 s each on 16 vCPUs (AMD EPYC).", "HSE06 band edges of a bulk crystal in our DFT code, 2 runs (4 to 16 atoms): 8 to 15 s each on 16 vCPUs (AMD EPYC).", "r²SCAN+rVV10 relaxation of a slab in our DFT code, 2 runs (244 atoms): 849 to 886 s each on 60 vCPUs (Intel Xeon).", "r²SCAN+rVV10 single point of a slab in our DFT code, 2 runs (244 atoms): 377 to 403 s each on 60 vCPUs (Intel Xeon).", "r²SCAN+rVV10 relaxation of a slab in our DFT code, 3 runs (100 to 144 atoms): 111 to 731 s each on 16 vCPUs (AMD EPYC, Intel Xeon).", "r²SCAN+rVV10 single point of a slab in our DFT code, 3 runs (100 to 144 atoms): 124 to 256 s each on 16 vCPUs (AMD EPYC, Intel Xeon)."]}